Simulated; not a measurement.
{"reaction": "Ta(N(CH3)2)5 + SiH3OH → Ta(N(CH3)2)4(OSiH3) + HN(CH3)2", "site": "SiH3OH stands for a lone silanol, in its smallest model. The surface is silica.", "what": "Exchange. It breaks Ta–N and H–O, and makes Ta–O and H–N.", "about": "In area-selective deposition, unwanted growth often starts at a few sites or flaws of the surface that should stay bare. This is one first reaction at such a site, of a precursor, a fragment of one, an inhibitor, a co-reactant or a by-product. The second reactant is a small molecule that stands for one site of a surface, and its other groups only cap the bonds that would go on into the solid. It's free in the gas, so it lacks the solid's stiffness, crowding and neighbouring sites, and a cap that bends round and binds can set a value or a trend. Each molecule is taken as a monomer, though some dimerise, as many of Al's do. The entropies and rates are those of two free molecules, so they don't give a chance of sticking to a surface. The reaction was listed by rule, so the same pair may react faster in another way, and its molecules may never have been made. A complex may be held by a cap, and needn't be the lowest. Formulas show which atoms were joined at the start, and no multiple bonds.", "method": {"program": "PySCF 2.15.1, in Gaussian basis sets with density fitting. Elements beyond Kr have scalar-relativistic core potentials, and lighter ones no relativity.", "search": "The learned potential OrbMol-v2 searched each molecule's shapes, conformers and spins. It sought the path from random guesses with the bonds half made, and by drawing the free molecules together, and followed each saddle down on both sides. Isomers of one complex are taken to interconvert freely.", "structures": "The lowest few forms of each molecule and the lowest path's saddles were relaxed in ωB97X-D3(BJ), in def2-TZVP with def2-SVP on C and H. So were that path's intermediates, and the reactants' complex and the deepest one where the potential binds them by over 34 kJ/mol, in one whole spin. That functional also gave the harmonic vibrations (by finite differences), the dipoles, the Mayer bond orders and the Hirshfeld charges, whose free atoms are spherical, spin-restricted Hartree–Fock ones.", "energies": "Single points on those structures in def2-TZVPD, with no counterpoise correction. ωB97M-V is the main method, and each molecule has the spin that is lowest in it. Open shells are unrestricted, and so is a singlet saddle, pair's complex or molecule with a partly filled d shell, where ωB97X-D3(BJ) finds that lower. Those states were tested for stability only in that functional, from which the others start. The d⁰ molecules of Cr, Ru and Os were tested too, unless a doubt says otherwise, but are taken as open shells only where all four functionals prefer that by 8 kJ/mol or more, since exact exchange favours it. Other singlet molecules are restricted and untested. r²SCAN has no exact exchange, and usually puts barriers too low. Spin–orbit coupling is left out, but for the levels of free O, OH and halogen atoms, which are from separate first-order PBE0 runs in our DFT code.", "thermal_terms": "Ideal gases at 1 bar, of rigid rotors with unscaled harmonic vibrations, each in one conformer. The entropy of modes under about 100 cm⁻¹ is damped by Grimme's formula. All the methods share these terms."}, "known_errors": ["Against measurements on small molecules, ωB97M-V missed three of our five marks. Its reaction enthalpies are off by 7 kJ/mol on average (8%) in 27 cases with no transition metal, which passed, and by 20 (24%) in 14 with one, which missed. Its 16 rates of abstraction are off threefold on average, which passed. Its 12 other rates are off twentyfold, and their changes between like cases by 106%, which missed. The worst are its only two of transition metals: Ti(NMe2)4 with NH3 is ten million times too slow, for no known reason, and Fe(CO)4 with H2, which changes spin, 20,000 times too fast. Its 20 activation energies are off by 7 kJ/mol (42%), which missed. In that order CCSD(T), which lacks that Ti case, is off by 6%, 16%, elevenfold, eightfold and 21%. Four more cases have no calculated rate. Nearly all the rates are of silanes and germanes, and none is of Mo, W, Ru, Rh or Ir, nor of an exchange between centres, a silylation, an addition to an oxo or a transfer of O.", "In 47 random cases with a rate, most of them small, a separate search from other random starts gave one over ten times higher in 1 (2%), by 300,000 times, and over ten times lower in 2.", "DFT refines only the potential's lowest saddle for a stage, unless that fails. ", "No site's model was checked against a measurement on a surface. So a small difference between two sites may be chance."], "molecules": {"Ta(N(CH3)2)5": {"spin": "singlet", "reacting_bonds": ["Ta–N 2.02 Å, order 1.10"], "charges_e": ["Ta +0.73"], "dipole_D": 0.64, "symmetry_number": 2}, "SiH3OH": {"spin": "singlet", "reacting_bonds": ["H–O 0.96 Å, order 0.94"], "dipole_D": 1.35, "symmetry_number": 1}, "Ta(N(CH3)2)4(OSiH3)": {"spin": "singlet", "reacting_bonds": ["Ta–O 2.01 Å, order 0.80"], "charges_e": ["Ta +0.76"], "dipole_D": 2.58, "symmetry_number": 1}, "HN(CH3)2": {"spin": "singlet", "reacting_bonds": ["H–N 1.01 Å, order 0.98"], "dipole_D": 1.07, "symmetry_number": 1}}, "reaction_enthalpy_at_298_K_kJ_mol": {"ωB97M-V": -81.8, "PW6B95-D3(BJ)": -77.7, "PBE0-D3(BJ)": -80.9, "r²SCAN-D4": -82.1, "range": "4.4 kJ/mol, 5% of their mean size", "signs": "agree"}, "of_which_zero_point_kJ_mol": 4.0, "reaction_entropy_at_298_K_J_mol_K": 25.3, "ωB97M-V_reaction_free_energy_at_1_bar_kJ_mol": {"100 °C": -90.4, "200 °C": -91.5, "300 °C": -92.3, "400 °C": -92.8}, "paths": [{"whole_spin": "singlet", "tries": 248, "path": "The lowest found, which DFT didn't confirm whole, so it has no rate. A lower one may exist.", "stages": [{"no_saddle_in_DFT": "The potential has one between the reactants' complex and the products' complex. Its run crashed, or ran out of time or memory."}], "lowest_complexes_found": [{"what": "the products' complex", "enthalpy_over_the_free_reactants_at_298_K_kJ_mol": {"ωB97M-V": -141.7, "PW6B95-D3(BJ)": -132.8, "PBE0-D3(BJ)": -129.8, "r²SCAN-D4": -132.9, "range": "11.9 kJ/mol, 9% of their mean size", "signs": "agree"}, "entropy_at_298_K_J_mol_K": -188.9, "parting": ["Ta–N 2.46 Å, order 0.31", "H–O 2.21 Å, order 0.00"], "forming": ["Ta–O 2.01 Å, order 0.78", "H–N 1.02 Å, order 0.93"], "charge_on_the_first_reactants_atoms_e": 0.19}, {"what": "the reactants' complex", "enthalpy_over_the_free_reactants_at_298_K_kJ_mol": {"ωB97M-V": -29.8, "PW6B95-D3(BJ)": -29.9, "PBE0-D3(BJ)": -20.2, "r²SCAN-D4": -24.4, "range": "9.7 kJ/mol, 37% of their mean size", "signs": "agree"}, "entropy_at_298_K_J_mol_K": -174.8, "parting": ["Ta–N 2.07 Å, order 0.98", "H–O 0.96 Å, order 0.88"], "forming": ["Ta–O 2.41 Å, order 0.30", "H–N 2.57 Å, order 0.00"], "charge_on_the_first_reactants_atoms_e": -0.15}]}], "run_times": ["search over shapes, conformers and spins, with the learned potential OrbMol-v2, 2 runs (42 to 46 atoms): 223 to 369 s each on 16 vCPUs (AMD EPYC, Intel Xeon).", "ωB97X-D3(BJ) relaxations and vibrations, and single points in four functionals, in PySCF, 2 runs (42 to 46 atoms): 7,595 to 8,512 s each on 32 vCPUs (AMD EPYC).", "search over shapes, conformers and spins, with the learned potential OrbMol-v2, 2 runs (6 to 10 atoms): 14 to 25 s each on 4 vCPUs (AMD EPYC).", "ωB97X-D3(BJ) relaxations and vibrations, and single points in four functionals, in PySCF, 2 runs (6 to 10 atoms): 55 to 95 s each on 4 vCPUs (AMD EPYC).", "search for a reaction's path, with the learned potential OrbMol-v2 (52 atoms): 6,184 s on 16 vCPUs (AMD EPYC).", "a saddle search in PySCF, with no result as it passed its time limit: 60,004 s on 32 vCPUs (Intel Xeon).", "a saddle search in PySCF, with no result as it passed its time limit: 60,004 s on 60 vCPUs (Intel Xeon).", "ωB97X-D3(BJ) relaxation of a complex, its vibrations, and single points in four functionals, in PySCF, 2 runs (52 atoms): 21,774 to 22,150 s each on 32 vCPUs (Intel Xeon).", "search for a reaction's path, with the learned potential OrbMol-v2 (52 atoms): 3,250 s on 32 vCPUs (AMD EPYC)."]}